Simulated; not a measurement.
{"material": "P2₁/c SrNb₂O₆(010) on I-42d CuAlSe₂(110)", "family": "junctions of semiconductors and insulators", "design": {"substrate": "CuAlSe2", "film": "SrNb2O6", "fit": 1}, "method": "One abrupt interface between two stoichiometric slabs in vacuum, at 0 K, with the film strained to the substrate. Indices are on the axes of each space group's standard setting. Each crystal was relaxed beforehand in r²SCAN+rVV10 in VASP. The learned potential PET-MAD ranked its faces and endings, and with D3 chose the arrangement, and but for magnetic metals and some other magnets set the film's thinning and inner displacements and each slab's far face, which DFT holds as they are. r²SCAN+rVV10 in our DFT code (PAW, 480 eV, dipole correction) relaxed up to 6 Å on each side of the interface, and the same atoms of each slab alone, for up to three pairs of endings. The values are those of the pair with the highest work of separation less the cost of its two cuts, which is the potential's less what the bare slabs gain in DFT. Band edges are those of the unstrained bulk crystals in HSE06, plus any spin–orbit shift from r²SCAN in VASP, lined up by the atoms' potentials in each slab's middle, and followed to the interface along any field there.", "check_against_measurements": {"summary": "The valence offsets were compared with published measurements on 103 pairs, whatever face was measured, and the conduction offsets on 40, many of them derived from measured gaps. They were 0.91 and 0.93 eV off (root mean square). Half of the valence offsets were within 0.38 eV, but 19 missed by over 1 eV, and the worst by 3.9 eV. Sorted afterwards, those with a face that is said to be made neutral by a partly filled plane, or with a warning of a field, did no better than predicting no change, and those with a gap of over 6 eV were about 1.2 eV off. The work and the dipole are unchecked. About a fifth of the library was added after this comparison: most of its magnets, ordered alloys and semimetals, every crystal of over 24 atoms, and those with Pr, Nd or a noble gas.", "properties": {"valence offset": {"bar": "missed, with a mean error in a change of 0.92 eV, against a bar of 0.35 and 1.76 for predicting no change", "least_change_taken_as_resolved": "0.95 eV"}, "conduction offset": {"bar": "missed, with a mean error in a change of 0.70 eV, against a bar of 0.35 and 1.42 for predicting no change", "least_change_taken_as_resolved": "0.95 eV"}}}, "known_limit": "Our DFT code often warns that a k-mesh, which is shifted off Γ, lacks the crystal's symmetry. For 107 bulk crystals with that warning, the HSE06 gaps were within 0.1 eV of VASP's. Its effect on the slabs is untested.", "warnings": ["Only those faces of SrNb₂O₆ that have small cells were tried, so it may have one of lower energy.", "Nothing tests how far the two crystals would react in time, or whether this interface could be grown. Other faces, endings or oxygen contents can give very different values."], "substrate": {"formula": "CuAlSe2", "space_group": "I-42d", "lattice_lengths_A": [5.575, 5.575, 11.013], "face": "(110)", "cells_in_the_ending": 1, "outer_planes_before_relaxing": "CuAlSe₂, CuAlSe₂ at 2.0 Å", "on_the_relaxed_bare_face": "each element's outermost atom lies at a depth of 0.0 Å for Se, 1.0 Å for Cu and 1.1 Å for Al", "hse06_gap_eV": 2.31, "r2scan_rvv10_gap_without_spin_orbit_coupling_eV": 1.52, "spin_orbit_coupling_included": true, "bare_ionisation_energy_eV": 5.99, "bare_electron_affinity_eV": 3.68}, "film": {"formula": "SrNb2O6", "space_group": "P2_1/c", "lattice_lengths_A": [7.688, 5.586, 11.003], "face": "(010)", "cells_in_the_ending": 1, "outer_planes_before_relaxing": "O₂, O₃ at 0.4 Å, SrNb₂O at 1.0 Å, SrNb₂O at 1.4 Å", "on_the_relaxed_bare_face": "each element's outermost atom lies at a depth of 0.0 Å for O, 1.0 Å for Nb and 1.3 Å for Sr", "note": "The lattice lengths are the unstrained crystal's, and the bare levels the strained film's.", "hse06_gap_eV": 4.51, "r2scan_rvv10_gap_without_spin_orbit_coupling_eV": 3.51, "spin_orbit_coupling_included": true, "bare_ionisation_energy_eV": 7.74, "bare_electron_affinity_eV": 3.23}, "fit": "1 cell of SrNb₂O₆(010) on 2 of CuAlSe₂(110), with [100] along [1-10], in 86.8 Å² and 222 atoms; the film is strained by +2.6% and +0.1% in the plane and −1.1% along its normal", "values": {"valence_offset_eV": -2.86, "conduction_offset_eV": -0.66, "work_of_separation_J_per_m2": 0.71, "shortest_distance_across_A": 1.78, "interface_dipole_eV": -1.12, "alignment": "staggered (type II), with the lower conduction edge in SrNb₂O₆ and the higher valence edge in CuAlSe₂"}, "standard_errors": {}, "definitions": {"valence_offset_eV": "The film's valence edge less the substrate's.", "conduction_offset_eV": "The film's conduction edge less the substrate's.", "work_of_separation_J_per_m2": "The energy to part the interface into two relaxed slabs, with the film still strained.", "shortest_distance_across_A": "The shortest distance between an atom of the substrate and one of the film.", "interface_dipole_eV": "How far joining raises the film's levels against the substrate's, from where a common vacuum level puts them."}, "search": ["the learned potential PET-MAD, with D3's dispersion, relaxed 32 placings, and has a work of separation of 0.73 J/m² for this one", "CuAlSe₂ ends, before relaxing and in one cell of its face, in CuAlSe₂, CuAlSe₂ at 2.0 Å", "SrNb₂O₆ ends, before relaxing and in one cell of its face, in O₂, O₃ at 0.4 Å, SrNb₂O at 1.0 Å, SrNb₂O at 1.4 Å"], "other_endings": [], "bonding": "shortest distance across 1.78 Å (O–Al, the film's atom first); contacts within 1.17 times their covalent radii and 0.7 Å of both atoms' shortest: O–Al 2.3 per nm² at 1.78–1.82 Å, O–Cu 1.2 per nm² at 2.19 Å, Nb–Se 3.5 per nm² at 2.97–3.19 Å, Sr–Se 3.5 per nm² at 3.22–3.56 Å", "structure": {"cell_A": [[4.59, 6.411, 0.0], [-8.954, 6.411, 0.0], [0.0, 0.0, 56.0]], "symbols": "Se Cu Al Se Se Cu Al Se Se Cu Al Se Se Cu Al Se Se Cu Al Se Se Cu Al Se Se Cu Al Se Se Cu Al Se Se Cu Al Se Se Cu Al Se Se Cu Al Se Se Cu Al Se Se Cu Al Se Se Cu Al Se Se Cu Al Se Se Cu Al Se Se Cu Al Se Se Cu Al Se Se Cu Al Se Se Cu Al Se Se Cu Al Se Se Cu Al Se Se Cu Al Se Se Cu Al Se O O O O O Sr Nb O Nb Nb O Nb Sr O O O O O O O O O O Sr Nb O Nb Nb O Nb Sr O O O O O O O O O O Sr Nb O Nb Nb O Nb Sr O O O O O O O O O O Sr Nb O Nb Nb O Nb Sr O O O O O O O O O O Sr Nb O Nb Nb O Nb Sr O O O O O O O O O O Sr Nb O Nb Nb O Nb Sr O O O O O O O O O O Sr Nb O Nb Nb O Nb Sr O O O O O", "substrate_atoms": 96, "positions_from_the_learned_potential_A": [[-5.52, 8.85, 6.81], [-3.67, 9.81, 7.81], [-5.88, 6.84, 7.85], [-1.09, 5.7, 7.2], [2.34, 5.48, 9.14], [-6.41, 9.32, 8.95], [-2.23, 6.4, 9.15], [0.11, 2.39, 9.21], [-1.07, 5.61, 11.13], [-5.56, 6.39, 11.06], [-3.24, 9.63, 11.12], [-5.5, 8.81, 11.14], [0.03, 2.41, 13.09], [-2.18, 6.41, 13.1], [2.3, 3.21, 13.1], [2.32, 5.6, 13.11], [-5.54, 8.81, 15.06], [-3.27, 9.62, 15.07], [-5.57, 6.41, 15.07], [-1.06, 5.62, 15.08], [2.33, 5.62, 17.03], [2.3, 3.21, 17.04], [-2.18, 6.41, 17.04], [0.02, 2.4, 17.05], [-1.07, 5.6, 19.0], [-5.57, 6.41, 19.01], [-3.27, 9.62, 19.01], [-5.54, 8.82, 19.02], [0.03, 2.41, 20.97], [-2.18, 6.41, 20.98], [2.3, 3.21, 20.98], [2.32, 5.6, 20.99], [-5.54, 8.81, 22.95], [-3.27, 9.62, 22.95], [-5.57, 6.41, 22.95], [-1.06, 5.62, 22.96], [2.35, 5.56, 24.88], [-6.66, 9.54, 24.99], [-2.18, 6.44, 24.9], [-0.01, 2.38, 24.9], [-1.08, 5.65, 26.86], [-5.3, 6.23, 27.11], [-3.3, 9.62, 26.79], [-5.48, 8.7, 26.93], [0.29, 2.66, 28.58], [0.13, 0.31, 28.74], [2.46, 3.56, 28.71], [2.55, 5.85, 28.65], [-3.34, 2.43, 6.81], [-1.49, 3.4, 7.81], [0.89, 6.84, 7.85], [-7.86, 5.7, 7.2], [-4.43, 5.48, 9.14], [0.36, 9.32, 8.95], [4.54, 6.4, 9.15], [-2.07, 8.8, 9.21], [-3.26, 12.02, 11.13], [1.21, 6.39, 11.06], [-1.06, 3.22, 11.12], [-3.32, 2.4, 11.14], [-2.15, 8.82, 13.09], [-0.0, 0.0, 13.1], [0.11, 9.62, 13.1], [-4.45, 5.6, 13.11], [1.23, 8.81, 15.06], [-1.09, 3.21, 15.07], [1.2, 6.41, 15.07], [-7.83, 5.62, 15.08], [-4.44, 5.62, 17.03], [-4.48, 3.21, 17.04], [-0.0, 0.0, 17.04], [-2.16, 8.81, 17.05], [-3.25, 12.01, 19.0], [1.2, 6.41, 19.01], [-1.09, 3.21, 19.01], [-3.35, 2.41, 19.02], [-2.15, 8.82, 20.97], [-0.0, 0.0, 20.98], [-4.48, 3.21, 20.98], [-4.45, 5.6, 20.99], [1.23, 8.81, 22.95], [-1.09, 3.21, 22.95], [1.2, 6.41, 22.95], [-7.83, 5.62, 22.96], [-4.42, 5.62, 24.91], [-4.43, 3.21, 24.96], [-8.93, 6.4, 24.97], [-2.12, 8.83, 24.88], [-7.69, 5.6, 26.89], [1.22, 6.44, 26.81], [-1.13, 3.25, 26.85], [1.19, 8.84, 26.96], [-2.45, 8.66, 28.8], [-2.87, 6.33, 28.24], [-0.12, 9.28, 28.95], [-4.67, 5.28, 29.29], [0.25, 6.13, 49.18], [-2.18, 2.75, 49.19], [0.6, 3.28, 48.74], [-2.19, 8.09, 48.8], [-4.78, 4.46, 48.77], [-5.79, 7.9, 47.94], [1.36, 4.91, 48.16], [-2.13, 5.27, 47.93], [-0.86, 1.82, 48.13], [-3.32, 3.79, 47.99], [2.81, 6.57, 48.11], [-1.02, 7.02, 47.98], [-2.45, 10.35, 47.76], [-8.12, 7.36, 47.43], [-6.03, 10.28, 47.43], [0.28, 8.36, 47.43], [-1.5, 2.62, 46.65], [0.52, 5.37, 46.63], [-4.01, 8.77, 46.55], [-6.03, 5.93, 46.54], [-4.07, 11.54, 46.0], [-1.72, 7.07, 46.04], [-3.71, 4.26, 46.01], [1.68, 7.34, 45.47], [-5.3, 10.24, 45.54], [-1.74, 9.84, 45.4], [-7.71, 6.93, 45.5], [-5.24, 4.91, 45.12], [-6.59, 8.45, 45.36], [-3.0, 8.06, 45.07], [-1.31, 4.64, 45.13], [-0.3, 1.07, 44.55], [2.46, 4.88, 44.52], [-4.13, 6.68, 44.55], [-6.82, 5.95, 44.08], [-4.28, 9.47, 44.08], [0.22, 6.29, 43.75], [-2.36, 2.68, 43.75], [0.3, 3.51, 43.29], [-2.04, 8.09, 43.29], [-4.78, 4.29, 43.25], [-5.69, 7.81, 42.71], [1.45, 4.84, 42.75], [-2.12, 5.23, 42.69], [-0.79, 1.69, 42.69], [-3.18, 3.75, 42.37], [2.74, 6.62, 42.36], [-0.83, 7.01, 42.31], [-2.64, 10.46, 42.34], [0.81, 1.16, 41.8], [2.65, 3.76, 41.76], [0.32, 8.35, 41.77], [-1.61, 2.76, 41.3], [0.4, 5.57, 41.3], [-4.08, 8.77, 40.99], [-6.08, 5.97, 40.99], [-4.15, 11.55, 40.53], [-1.82, 6.96, 40.53], [-3.67, 4.36, 40.49], [1.84, 7.25, 39.95], [-5.3, 10.22, 39.98], [-1.73, 9.83, 39.93], [-7.66, 6.96, 39.92], [-5.26, 4.89, 39.6], [-6.6, 8.44, 39.6], [-3.03, 8.04, 39.54], [-1.21, 4.6, 39.58], [-0.31, 1.08, 39.04], [2.44, 4.89, 38.99], [-4.18, 6.71, 39.0], [-6.84, 5.89, 38.54], [-4.25, 9.49, 38.54], [0.22, 6.29, 38.23], [-2.36, 2.68, 38.23], [0.3, 3.51, 37.77], [-2.04, 8.09, 37.77], [-4.78, 4.29, 37.73], [-5.69, 7.81, 37.18], [1.45, 4.84, 37.22], [-2.12, 5.23, 37.17], [-0.79, 1.69, 37.16], [-3.18, 3.75, 36.84], [2.74, 6.62, 36.84], [-0.83, 7.01, 36.78], [-2.64, 10.46, 36.82], [0.81, 1.16, 36.28], [2.65, 3.76, 36.23], [0.32, 8.35, 36.24], [-1.61, 2.76, 35.78], [0.4, 5.57, 35.77], [-4.12, 8.81, 35.42], [-6.14, 5.94, 35.47], [-4.3, 11.62, 34.89], [-1.87, 6.96, 35.0], [-3.66, 4.39, 34.98], [1.96, 7.19, 34.45], [-5.39, 10.19, 34.41], [-1.78, 9.81, 34.38], [-7.69, 6.94, 34.43], [-5.26, 4.87, 34.11], [-6.62, 8.42, 34.07], [-3.06, 8.03, 34.02], [-1.04, 4.52, 34.11], [-0.26, 1.2, 33.46], [2.3, 4.7, 33.32], [-4.25, 6.71, 33.51], [-6.87, 5.88, 33.03], [-4.34, 9.48, 32.94], [0.12, 6.58, 32.92], [-2.44, 2.79, 32.93], [0.35, 3.48, 31.98], [-2.22, 8.1, 32.17], [-4.84, 4.26, 32.25], [-5.79, 7.71, 31.74], [1.59, 4.78, 31.41], [-2.13, 5.37, 31.75], [-0.72, 1.57, 31.55], [-3.08, 3.75, 31.53], [2.64, 6.58, 31.63], [-0.8, 6.96, 31.46], [-2.66, 10.49, 31.46], [-8.24, 7.1, 30.84], [-6.25, 9.87, 30.51], [0.08, 8.55, 30.56], [-1.94, 2.73, 30.41], [0.17, 5.66, 30.43]], "relaxed_positions_A": [[-5.52, 8.85, 6.81], [-3.67, 9.81, 7.81], [-5.88, 6.84, 7.85], [-1.09, 5.7, 7.2], [2.34, 5.48, 9.14], [-6.41, 9.32, 8.95], [-2.23, 6.4, 9.15], [0.11, 2.39, 9.21], [-1.07, 5.61, 11.13], [-5.56, 6.39, 11.06], [-3.24, 9.63, 11.12], [-5.5, 8.81, 11.14], [0.03, 2.41, 13.09], [-2.18, 6.41, 13.1], [2.3, 3.21, 13.1], [2.32, 5.6, 13.11], [-5.54, 8.81, 15.06], [-3.27, 9.62, 15.07], [-5.57, 6.41, 15.07], [-1.06, 5.62, 15.08], [2.33, 5.62, 17.03], [2.3, 3.21, 17.04], [-2.18, 6.41, 17.04], [0.02, 2.4, 17.05], [-1.07, 5.6, 19.0], [-5.57, 6.41, 19.01], [-3.27, 9.62, 19.01], [-5.54, 8.82, 19.02], [0.03, 2.41, 20.97], [-2.18, 6.41, 20.98], [2.3, 3.21, 20.98], [2.32, 5.6, 20.99], [-5.54, 8.81, 22.95], [-3.27, 9.62, 22.95], [-5.57, 6.41, 22.95], [-1.06, 5.62, 22.96], [2.34, 5.58, 24.91], [-6.67, 9.56, 24.97], [-2.18, 6.43, 24.91], [-0.01, 2.39, 24.91], [-1.11, 5.63, 26.89], [-5.32, 6.24, 27.1], [-3.3, 9.61, 26.79], [-5.49, 8.7, 26.91], [0.27, 2.63, 28.64], [0.13, 0.25, 28.78], [2.46, 3.53, 28.7], [2.52, 5.83, 28.71], [-3.34, 2.43, 6.81], [-1.49, 3.4, 7.81], [0.89, 6.84, 7.85], [-7.86, 5.7, 7.2], [-4.43, 5.48, 9.14], [0.36, 9.32, 8.95], [4.54, 6.4, 9.15], [-2.07, 8.8, 9.21], [-3.26, 12.02, 11.13], [1.21, 6.39, 11.06], [-1.06, 3.22, 11.12], [-3.32, 2.4, 11.14], [-2.15, 8.82, 13.09], [0.0, 0.0, 13.1], [0.11, 9.62, 13.1], [-4.45, 5.6, 13.11], [1.23, 8.81, 15.06], [-1.09, 3.21, 15.07], [1.2, 6.41, 15.07], [-7.83, 5.62, 15.08], [-4.44, 5.62, 17.03], [-4.48, 3.21, 17.04], [0.0, 0.0, 17.04], [-2.16, 8.81, 17.05], [-3.25, 12.01, 19.0], [1.2, 6.41, 19.01], [-1.09, 3.21, 19.01], [-3.35, 2.41, 19.02], [-2.15, 8.82, 20.97], [0.0, 0.0, 20.98], [-4.48, 3.21, 20.98], [-4.45, 5.6, 20.99], [1.23, 8.81, 22.95], [-1.09, 3.21, 22.95], [1.2, 6.41, 22.95], [-7.83, 5.62, 22.96], [-4.42, 5.62, 24.92], [-4.44, 3.22, 24.95], [-8.93, 6.4, 24.96], [-2.11, 8.82, 24.88], [-7.7, 5.59, 26.91], [1.18, 6.42, 26.85], [-1.13, 3.23, 26.88], [1.18, 8.83, 26.97], [-2.45, 8.65, 28.8], [-2.92, 6.33, 28.25], [-0.12, 9.28, 28.93], [-4.73, 5.28, 29.29], [0.24, 6.16, 49.16], [-2.19, 2.78, 49.18], [0.58, 3.31, 48.72], [-2.2, 8.12, 48.78], [-4.79, 4.49, 48.76], [-5.8, 7.93, 47.92], [1.34, 4.94, 48.14], [-2.15, 5.3, 47.91], [-0.88, 1.85, 48.11], [-3.34, 3.82, 47.98], [2.8, 6.6, 48.09], [-1.03, 7.05, 47.97], [-2.46, 10.38, 47.74], [-8.13, 7.39, 47.42], [-6.04, 10.31, 47.42], [0.26, 8.39, 47.41], [-1.51, 2.65, 46.63], [0.5, 5.4, 46.62], [-4.03, 8.8, 46.53], [-6.05, 5.96, 46.52], [-4.09, 11.57, 45.98], [-1.74, 7.1, 46.02], [-3.72, 4.29, 46.0], [1.66, 7.37, 45.45], [-5.32, 10.27, 45.53], [-1.75, 9.87, 45.39], [-7.72, 6.96, 45.48], [-5.25, 4.94, 45.1], [-6.61, 8.48, 45.34], [-3.02, 8.09, 45.05], [-1.32, 4.67, 45.11], [-0.31, 1.1, 44.54], [2.45, 4.91, 44.5], [-4.15, 6.71, 44.53], [-6.84, 5.98, 44.06], [-4.3, 9.5, 44.06], [0.21, 6.32, 43.74], [-2.38, 2.71, 43.73], [0.28, 3.54, 43.27], [-2.05, 8.12, 43.28], [-4.8, 4.32, 43.23], [-5.71, 7.84, 42.69], [1.43, 4.87, 42.73], [-2.13, 5.26, 42.68], [-0.8, 1.72, 42.67], [-3.2, 3.78, 42.35], [2.73, 6.65, 42.34], [-0.84, 7.04, 42.29], [-2.65, 10.49, 42.33], [0.8, 1.19, 41.78], [2.64, 3.79, 41.74], [0.31, 8.38, 41.75], [-1.62, 2.79, 41.29], [0.38, 5.6, 41.28], [-4.1, 8.8, 40.97], [-6.1, 6.0, 40.97], [-4.17, 11.58, 40.51], [-1.84, 6.99, 40.52], [-3.68, 4.39, 40.48], [1.82, 7.28, 39.93], [-5.31, 10.25, 39.97], [-1.75, 9.86, 39.91], [-7.67, 6.99, 39.91], [-5.28, 4.92, 39.58], [-6.61, 8.47, 39.58], [-3.05, 8.07, 39.53], [-1.23, 4.63, 39.57], [-0.32, 1.11, 39.02], [2.43, 4.92, 38.98], [-4.19, 6.74, 38.98], [-6.86, 5.92, 38.52], [-4.27, 9.52, 38.52], [0.21, 6.32, 38.21], [-2.38, 2.71, 38.21], [0.28, 3.54, 37.75], [-2.05, 8.12, 37.75], [-4.8, 4.32, 37.71], [-5.71, 7.84, 37.17], [1.43, 4.87, 37.21], [-2.13, 5.26, 37.15], [-0.8, 1.72, 37.15], [-3.2, 3.78, 36.83], [2.73, 6.65, 36.82], [-0.84, 7.04, 36.77], [-2.65, 10.49, 36.8], [0.8, 1.19, 36.26], [2.64, 3.79, 36.22], [0.31, 8.38, 36.23], [-1.62, 2.79, 35.76], [0.38, 5.6, 35.76], [-4.14, 8.84, 35.41], [-6.17, 5.97, 35.46], [-4.32, 11.65, 34.87], [-1.88, 6.98, 35.01], [-3.67, 4.42, 34.98], [1.96, 7.22, 34.39], [-5.4, 10.21, 34.38], [-1.76, 9.81, 34.43], [-7.7, 6.97, 34.4], [-5.28, 4.88, 34.09], [-6.63, 8.44, 34.06], [-3.07, 8.05, 34.0], [-1.03, 4.54, 34.06], [-0.26, 1.23, 33.43], [2.31, 4.73, 33.28], [-4.25, 6.72, 33.5], [-6.86, 5.89, 33.02], [-4.34, 9.5, 32.93], [0.09, 6.62, 32.92], [-2.43, 2.84, 32.9], [0.36, 3.49, 31.95], [-2.22, 8.16, 32.19], [-4.87, 4.27, 32.26], [-5.76, 7.69, 31.69], [1.59, 4.79, 31.34], [-2.16, 5.42, 31.74], [-0.72, 1.6, 31.49], [-3.1, 3.79, 31.5], [2.61, 6.64, 31.6], [-0.82, 7.0, 31.45], [-2.72, 10.55, 31.39], [-8.25, 7.04, 30.86], [-6.22, 9.84, 30.49], [0.06, 8.57, 30.55], [-1.98, 2.77, 30.38], [0.15, 5.69, 30.43]], "largest_force_eV_per_A": 0.02}, "run_times": ["structure search with the learned potential PET-MAD and D3 (222 atoms): 638 s on 16 vCPUs (AMD EPYC).", "r²SCAN+rVV10 potentials and edges of a bulk crystal in our DFT code, 2 runs (8 to 36 atoms): 7 to 17 s each on 16 vCPUs (AMD EPYC).", "HSE06 band edges of a bulk crystal in our DFT code (8 atoms): 10 s on 16 vCPUs (AMD EPYC).", "HSE06 band edges of a bulk crystal in our DFT code (36 atoms): 12 s on 60 vCPUs (AMD EPYC).", "r²SCAN+rVV10 relaxation of a slab in our DFT code, 3 runs (96 to 222 atoms): 73 to 820 s each on 16 vCPUs (AMD EPYC, Intel Xeon).", "r²SCAN+rVV10 single point of a slab in our DFT code, 3 runs (96 to 222 atoms): 80 to 817 s each on 16 vCPUs (AMD EPYC, Intel Xeon)."]}